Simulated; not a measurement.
{"film": "amorphous In–Ga–Zn oxide (In:Ga:Zn = 1:3:6)", "defect": "one Cl in place of an O", "series": "Cl atoms in place of O in amorphous In–Ga–Zn oxide (In:Ga:Zn = 1:3:6), from site to site", "method": "Plane-wave PAW DFT in our DFT code, at the one k-point (¼, ¼, ¼) and at the film's own fixed lattice. r²SCAN found the structures, with the middle of a smooth cutoff at 330 eV in the searches and then at 540 eV. HSE06, DD-PBE0 and HISS are single points at those structures, at 510 eV. DD-PBE0 has 1/ε∞ = 0.288 of exact exchange, by the film's calculated ε∞, and HISS is a double range-separated hybrid. An even number of electrons was relaxed without spin, and then tested for a lower magnetic state in r²SCAN, but not in the hybrids. \"HSE06, relaxed\" is no single point, but has each structure converged again in HSE06. At each charge DFT relaxed starting structures about the site. Where a first round of those gave a form of the wanted sort, with an even number of electrons, a learned potential proposed more. The lowest form of that sort was taken, which needn't be the lowest in the cell. Where hops were searched, it then settled, step by step, into any lower minimum that it reaches with its charge kept, either over less than 0.2 eV or, if that minimum is no hop away, by a way no higher than its lowest hop. The film wasn't annealed about it. At +1 it's the ion Cl⁻ at the chosen O's site, or within 2.5 Å of it. At −1, r²SCAN searched for a form that traps two further electrons on metals, of which one lies within 4.2 Å of that site or of the ion. Where there is none, or the level (+1/−1) lies over the conduction edge, it's a shallow donor as far as this search shows, and any such trap is at most metastable. Its starts had the ion at or beside its site, so that form and level are for an ion that has had no time to diffuse away. Parting into a neutral vacancy and a distant ion is often lower, and is estimated apart, where both were calculated. That adds the vacancy's formation energy to that of the added ion that is its cell's lowest in r²SCAN, with no interaction or barrier. Charge 0 wasn't searched, since all three traps of one electron that we tested gave it to the band in a larger cell. A hop moves the defect by over 1.5 Å, or changes which anions are bonded to each other. It keeps its charge all the way, and in r²SCAN has a barrier back of at least 0.15 eV. Ways on which the charge leaves for a band weren't aimed at, and don't count. A move of under 2.5 Å counts only if the ion both loses a metal and gains one. Changing places with an O was hardly searched. A hop may only cross the void that it's in, and leaving that can take several times as much, so the lowest doesn't show how mobile it is. Its hops were aimed at places between the film's atoms. Most leave its own site vacant, though an O may move in. Those by way of a second vacancy, which may be far lower, weren't searched. A hop's barrier is r²SCAN's highest saddle over the start, with no zero-point energy or correction for images. Where it has several, those within 0.1 eV of that one were tested too, and some lower ones, as where its prefactor is large. Its rate adds the waiting time over any of them that lengthens the wait by a quarter or more in some method. An untested one may still be the slowest. A rate is along that one way, and counts no time in any minimum but the start. A hop's end may fall further. A single hop may be undone, so these aren't the activation energies of diffusion. Climbing-image nudged elastic bands (NEBs) ran towards the likeliest neighbouring minima. A saddle was sought at each hump, and any that converged was relaxed down both sides, until saddles, or NEBs with no hump, joined the two ends, or a few rounds had run. The lowest hops found are given, with each sort of end in turn. Rates are from harmonic transition-state theory with quantum modes and no thermal expansion, times Skodje and Truhlar's tunnelling factor for a parabolic barrier. A prefactor is one saddle's rate divided by exp(−barrier/kT), so it includes the zero-point energy, which the barrier leaves out. Every method's rate has r²SCAN's prefactor, in which any other mode within 15 cm⁻¹ of zero counts as 15. The modes are the whole cell's, at the lower cutoff. Structures and charges are r²SCAN's. A way that was still unjoined after a few rounds of NEBs was dropped, unless those put it under every joined hop, in which case more were run. In, Ga and Zn count as bonded to O, F or N within 2.65, 2.35 and 2.5 Å, and to Cl within 0.35 more. Two anions are bonded within 2.1 Å, or 2.3 with Cl. A metal's count of O leaves out an added O₂. Its bond to O is broken or made if it passes that length by 0.15 Å on both sides.", "film's_making": "The film is modelled by 8 cubic, periodic and stoichiometric cells of 154 atoms, with no surface and no hydrogen of their own. A learned potential cooled each from a melt, at 10 K/ps from 1,900 to 700 K, at no pressure. r²SCAN relaxed the cells to zero pressure, though a cube keeps a shear stress of about 1 GPa, and aged them: it put a vacancy (neutral, and +2) or a proton at each O, or a hydride beside each metal atom, relaxed, undid that and relaxed again, and kept any form that was over 0.04 eV lower with no O–O or metal–metal bond. A wider search can still find lower ones. A sputtered or ALD film isn't made so, and its structure may differ.", "known_errors": "At 14 sites of seven such defects in two compositions, r²SCAN's search was repeated with about twice the starts and paths. Two, of F and Cl in an O's place, found lower starts and hadn't ended. Of the others' 14 lowest barriers, eight stayed within 0.05 eV, and six fell, by 3 to 23%, so a lower hop is often missed. Converged again in cells four times as large, in r²SCAN at the lower cutoff, 13 barriers moved by 0.06 eV (root mean square; 4% of their mean), and one of them by about 20%. Another, which moves 26 atoms, didn't converge there. At the same structures, 94 r²SCAN barriers, none of them O₂'s, differed in VASP by 0.05 eV (root mean square; 4% of their mean), and the oxide ion's by 9%. Against the RPA at the same structures, 131 barriers of F, Cl, N₂ and the oxide ion differed by 8% in r²SCAN, 4% in HSE06, 5% in DD-PBE0 and 14% in HISS (root mean squares, over their mean of 1.3 eV). These defects' prefactors weren't tested, and nor was the harmonic approximation.", "lab_check": "We know of no measured barrier or rate that is surely this defect's, so these values are unchecked.", "cell": {"atoms": "In7 Ga21 Zn42 O84", "side_Å": 12.47, "film's_density_g/cm³": 5.44}, "site": "cell 4, site 70 (GaZn2), an O that was chosen at random, apart from its cell's others", "charges": [{"charge": "+1", "start": {"it_is": "a chloride ion", "its_anions": [{"atom": "Cl", "its_metals_(and_how_many_O_each_has)": "Zn at 2.20 Å (3 O), Ga at 2.44 Å (4 O), Zn at 2.53 Å (4 O)", "Bader_charge_e": -0.64}]}, "search": "18 relaxations at neighbouring places, 9 NEBs and 10 saddles, some of which may be the same", "hops": [{"hop": "Cl moves to another place", "its_move_Å": 2.2, "its_metals": {"kept": "Zn", "lost": "GaZn", "gained": "Zn"}, "from_its_site_at_the_start_and_the_end_Å": [0.5, 2.5], "an_O_ends_within_1_Å_of_where_it_was": false, "saddles_on_the_way": 2, "film's_change": {"furthest_move": "O by 2.32 Å", "move_over_0.5_Å": "3 O, 1 Cl, 9 Zn and 1 Ga", "bonds_broken": "1 In–O, 2 Ga–O and 10 Zn–O", "bonds_made": "6 Zn–O"}, "saddle": {"its_unstable_mode_moves_most": "O", "its_anions": [{"atom": "Cl", "its_metals_(and_how_many_O_each_has)": "Zn at 2.20 Å (3 O), Zn at 2.57 Å (3 O), Zn at 2.79 Å (4 O)", "Bader_charge_e": -0.64}], "moving_O's_metals": "Ga at 1.81 Å (4 O), Zn at 1.91 Å (4 O), Zn at 2.00 Å (3 O)", "atoms_within_3.5_Å_of_the_moving_O_xyz": "O 0.00 0.00 0.00; Ga -1.18 1.37 0.18; Zn 1.20 -0.11 -1.48; Zn 0.93 0.50 1.70; O -0.12 2.18 1.63; O 1.24 -1.27 2.30; O 2.70 -0.95 -0.50; O -1.74 1.87 -1.47; O -2.66 0.97 1.19; Zn -0.05 -2.62 1.66; O 1.13 -1.94 -2.40; Zn -2.45 -2.16 -0.42; O 0.75 1.08 -3.08", "imaginary_wavenumber_cm⁻¹": 38}, "end": {"it_is": "a chloride ion", "its_anions": [{"atom": "Cl", "its_metals_(and_how_many_O_each_has)": "Zn at 2.22 Å (3 O), Zn at 2.42 Å (3 O)", "Bader_charge_e": -0.64}]}, "end_over_the_start_eV": {"r²SCAN": -0.05, "HSE06": -0.1, "DD-PBE0": -0.11, "HISS": -0.28, "HSE06, relaxed": -0.12}, "barrier_eV": {"r²SCAN": 1.02, "HSE06": 1.0, "DD-PBE0": 1.01, "HISS": 0.94, "HSE06, relaxed": 0.94}, "barrier's_range_across_methods": {"eV": 0.09, "percent_of_their_mean": 9}, "zero-point_change_eV": 0.01, "rates": {"100 °C": {"prefactor_THz": 1300.0, "log10_of_the_rate_per_second": {"r²SCAN": 1.3, "HSE06": 1.6, "DD-PBE0": 1.5, "HISS": 2.4, "HSE06, relaxed": 2.4}, "range_in_decades": 1.1}, "250 °C": {"prefactor_THz": 1600.0, "log10_of_the_rate_per_second": {"r²SCAN": 5.4, "HSE06": 5.6, "DD-PBE0": 5.5, "HISS": 6.2, "HSE06, relaxed": 6.2}, "range_in_decades": 0.8}, "400 °C": {"prefactor_THz": 1800.0, "log10_of_the_rate_per_second": {"r²SCAN": 7.6, "HSE06": 7.8, "DD-PBE0": 7.7, "HISS": 8.2, "HSE06, relaxed": 8.2}, "range_in_decades": 0.6}}, "notes": ["Its prefactor is unusually large, as the modes are much softer at the saddle. The harmonic rate may be too high, or another of its saddles may limit it.", "Much of the cell rearranges on the way, so its barrier and prefactor may depend strongly on the cell's size."]}], "barriers_of_the_other_hops_that_were_found,_in_r²SCAN_at_the_lower_cutoff_eV": [3.02], "notes": ["r²SCAN's search also met a minimum 0.91 eV under the start, with the defect 2.2 Å away and 8 of the atoms moved by over 0.5 Å."]}], "note_on_the_runs": "A run of rough relaxations has up to four, with the time of all and the steps of the longest.", "run_times": ["rough r²SCAN relaxations of a search, in our DFT code, 5 runs (154 atoms): 519 to 934 s each on 4 vCPUs (AMD EPYC, Intel Xeon).", "rough r²SCAN bands, with their saddles and descents, in our DFT code, 9 runs (154 atoms): 194 to 2,071 s each on 4 vCPUs (AMD EPYC, Intel Xeon).", "r²SCAN saddle search and single point, in our DFT code (154 atoms): 290 s on 8 vCPUs (AMD EPYC).", "single points in HSE06, DD-PBE0, HISS, with the search for lower states, in our DFT code, 2 runs (154 atoms): 39 to 52 s each on one H100.", "HSE06 saddle search and single point, in our DFT code (154 atoms): 72 s on one H100.", "r²SCAN relaxation and single point, in our DFT code (154 atoms): 251 s on 8 vCPUs (Intel Xeon).", "HSE06 relaxation and single point, in our DFT code (154 atoms): 25 s on one H100.", "the whole cell's rough r²SCAN force constants, by finite differences, in our DFT code, 2 runs (154 atoms): 157 to 165 s each on one H100."]}